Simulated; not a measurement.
{"series": "The (211) twin boundary in C11b crystals", "what_changes": "the crystal", "about": "These values are gathered from the members' own records, and the series may have further members that aren't given here. A pair of members is compared in the methods that have both. The methods disagree on it if two put it in opposite orders, each by more than any stated margin, and it's otherwise too close to tell if one is within that margin. Signs are counted likewise. A percentage is null where the mean size is within the margin. Agreement between methods doesn't show that they're right.", "quantities": [{"quantity": "the boundary's energy, in J/m²", "methods_and_checks": ["DFT at 0 K in the DFT code, on the lowest form that a search with potentials found, but for any that was set aside. r²SCAN relaxed it, and PBEsol and RPBE are single points, scaled to their own bulk volumes. The boundary has the crystal's own composition. The parted faces keep the boundary's repeat, with no larger reconstruction, and may keep part of the boundary. A larger repeat or a further search may find a weaker cut. Our energies of conducting compounds' boundaries have no lab check, as we found no usable measurement."], "members": [{"member": "MoSi2", "r²SCAN": 1.551, "PBEsol": 1.576, "RPBE": 1.415}, {"member": "WSi2", "r²SCAN": 1.596, "PBEsol": 1.594, "RPBE": 1.431}], "agreement": {"margin": 0.02, "all methods": {"on_each_member's_sign": {"agree": 2, "disagree": 0}, "on_each_pair's_order": {"agree": 0, "disagree": 0, "too_close_to_tell": 1}}, "PBEsol against r²SCAN": {"on_each_member's_sign": {"agree": 2, "disagree": 0}, "on_each_pair's_order": {"agree": 0, "disagree": 0, "too_close_to_tell": 1}, "mean_difference": 0.0115, "mean_absolute_difference_as_percent_of_the_mean_size": 0.9, "mean_absolute_difference_in_changes_between_members_as_percent_of_their_mean_size": 60.0}, "RPBE against r²SCAN": {"on_each_member's_sign": {"agree": 2, "disagree": 0}, "on_each_pair's_order": {"agree": 0, "disagree": 0, "too_close_to_tell": 1}, "mean_difference": -0.15, "mean_absolute_difference_as_percent_of_the_mean_size": 9.6, "mean_absolute_difference_in_changes_between_members_as_percent_of_their_mean_size": 64.4}}}, {"quantity": "the work of separation, in J/m²", "methods_and_checks": ["DFT at 0 K in the DFT code, on the lowest form that a search with potentials found, but for any that was set aside. r²SCAN relaxed it, and PBEsol and RPBE are single points, scaled to their own bulk volumes. The boundary has the crystal's own composition. The parted faces keep the boundary's repeat, with no larger reconstruction, and may keep part of the boundary. A larger repeat or a further search may find a weaker cut. Our energies of conducting compounds' boundaries have no lab check, as we found no usable measurement."], "members": [{"member": "MoSi2", "r²SCAN": 3.24, "PBEsol": 3.6, "RPBE": 2.77}, {"member": "WSi2", "r²SCAN": 3.33, "PBEsol": 3.68, "RPBE": 2.84}], "agreement": {"margin": 0.04, "all methods": {"on_each_member's_sign": {"agree": 2, "disagree": 0}, "on_each_pair's_order": {"agree": 1, "disagree": 0}}, "PBEsol against r²SCAN": {"on_each_member's_sign": {"agree": 2, "disagree": 0}, "on_each_pair's_order": {"agree": 1, "disagree": 0}, "mean_difference": 0.355, "mean_absolute_difference_as_percent_of_the_mean_size": 10.8, "mean_absolute_difference_in_changes_between_members_as_percent_of_their_mean_size": 11.1}, "RPBE against r²SCAN": {"on_each_member's_sign": {"agree": 2, "disagree": 0}, "on_each_pair's_order": {"agree": 1, "disagree": 0}, "mean_difference": -0.48, "mean_absolute_difference_as_percent_of_the_mean_size": 14.6, "mean_absolute_difference_in_changes_between_members_as_percent_of_their_mean_size": 22.2}}}, {"quantity": "the excess volume, in Å³/Å²", "methods_and_checks": ["DFT at 0 K in the DFT code, on the lowest form that a search with potentials found, but for any that was set aside. r²SCAN relaxed it, and PBEsol and RPBE are single points, scaled to their own bulk volumes. The boundary has the crystal's own composition. The parted faces keep the boundary's repeat, with no larger reconstruction, and may keep part of the boundary. A larger repeat or a further search may find a weaker cut. Our energies of conducting compounds' boundaries have no lab check, as we found no usable measurement."], "members": [{"member": "MoSi2", "r²SCAN": 0.22}, {"member": "WSi2", "r²SCAN": 0.22}]}]}